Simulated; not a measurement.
{"formula": "Ti4MoBi2", "space_group": "I4/mcm", "property": "orbital make-up of the electronic states", "method": {"name": "r²SCAN, with Löwdin's projections of the states", "program": "our DFT code", "known_error": "In our tests on 61 crystals, our DFT code and VASP agreed within 0.05 eV on a centre and 1 point on a share nine times in ten, but another choice of orbitals often changes a share by 10 to 60% of itself, and typically moves a centre by 0.1 eV, or by 0.3 for an early metal's d and 0.7 for a metal's p."}, "notes": ["Our DFT code projects the states on free atoms' orbitals, made orthogonal by Löwdin's method, and our own script averages over energy, so counts and shares are approximate.", "A shell's centre is the mean energy of the middle 80% of its filled states, over all its element's atoms, and its marks are the means around their 10% and 90% points. Its count includes its share of the bonds, so a formally empty shell has one too.", "Energies are from the Fermi level, and states are counted down to −17 eV. A shell may have gaps between its marks, so its centre is a mean and needn't be a level. Weight in a distant band can pull a mark far out, and the centre too.", "Densities of states are of both spins, and are converged to about 5%, except beside narrow peaks and in dips. Those at the Fermi level are averaged over about 0.1 eV, so beside a steep edge they take in its tail.", "The rest of the states lies in shells that aren't named, such as most elements' outer s, or in no orbital, as between the atoms. Most metals' empty p shells aren't projected on, so their neighbours' counts and shares take in part of that weight.", "These states are calculated without spin–orbit coupling, which would split Bi 6p.", "The remaining notes are on the crystal's structure and ground state.", "r²SCAN can give a metal moments that are too large, or that the real one lacks, and can choose the wrong order."], "structure": {"cell": {"a": 10.692, "c": 5.117}, "sites": [["Ti", "16k", 0.0847, 0.2049, 0], ["Mo", "4a", 0, 0, 0.25], ["Bi", "8h", 0.1415, 0.6415, 0]], "relaxed_in": "r²SCAN", "starting_structure": "a guess, made by putting other elements into another crystal's structure, and relaxing or resizing it with learned potentials"}, "values": {"filled_shells": {"Ti 3d": {"electrons_per_atom": 2.9, "centre_eV": -1.44, "lower_mark_eV": -3.5, "upper_mark_eV": -0.2}, "Mo 4d": {"electrons_per_atom": 5.4, "centre_eV": -2.33, "lower_mark_eV": -3.8, "upper_mark_eV": -1.0}, "Bi 6s": {"electrons_per_atom": 1.7, "centre_eV": -11.18, "lower_mark_eV": -11.8, "upper_mark_eV": -8.1}, "Bi 6p": {"electrons_per_atom": 3.8, "centre_eV": -2.85, "lower_mark_eV": -4.7, "upper_mark_eV": -0.9}}, "states_at_the_fermi_level_per_eV_per_atom": 0.64, "mean_states_per_eV_per_atom_in_ranges_from_the_fermi_level": {"−1.5 to 0 eV": 0.97, "−0.3 to 0 eV": 0.88, "0 to 0.3 eV": 0.58, "0 to 1.5 eV": 1.1}, "shares_at_the_fermi_level_percent": {"Ti 3d": 78, "Bi 6p": 8, "Mo 4d": 6, "the rest": 8}, "states_at_the_fermi_level_per_eV_per_atom_of_its_element": {"Ti 3d": 0.87, "Mo 4d": 0.25, "Bi 6s": 0.009, "Bi 6p": 0.19}}, "ground_state": {"method": "r²SCAN", "program": "our DFT code", "energy_above_hull_meV_per_atom": 74, "magnetic_order": "antiferromagnetic"}, "notes_on_the_results": {"notes": ["Within 1.5 eV of the Fermi level the density of states, per eV and atom and averaged over about 0.1 eV, is highest (1.63) at the upper end of that range. Within 1.5 eV of the Fermi level it is lowest (0.53) at +0.10 eV."]}, "run_times": {"this_property": ["Our DFT code, r²SCAN single point with density of states (28 atoms, 112 k-points, 468-point k-mesh for the density of states, spin-polarised): 2.4 min on 16 vCPUs (AMD EPYC)."]}}